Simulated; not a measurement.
{"material": "P31c Si₃N₄(10-10) on Fm-3m Mg₂Si(110)", "family": "junctions of semiconductors and insulators", "design": {"substrate": "Mg2Si", "film": "Si3N4 P31c", "fit": 1}, "method": "One abrupt interface between two stoichiometric slabs in vacuum, at 0 K, with the film strained to the substrate. Indices are on the axes of each space group's standard setting. Each crystal was relaxed beforehand in r²SCAN+rVV10 in VASP. The learned potential PET-MAD ranked its faces and endings, and with D3 chose the arrangement, and but for magnetic metals and some other magnets set the film's thinning and inner displacements and each slab's far face, which DFT holds as they are. r²SCAN+rVV10 in our DFT code (PAW, 480 eV, dipole correction) relaxed up to 6 Å on each side of the interface, and the same atoms of each slab alone, for up to three pairs of endings. The values are those of the pair with the highest work of separation less the cost of its two cuts, which is the potential's less what the bare slabs gain in DFT. Band edges are those of the unstrained bulk crystals in HSE06, plus any spin–orbit shift from r²SCAN in VASP, lined up by the atoms' potentials in each slab's middle, and followed to the interface along any field there.", "check_against_measurements": {"summary": "The valence offsets were compared with published measurements on 103 pairs, whatever face was measured, and the conduction offsets on 40, many of them derived from measured gaps. They were 0.91 and 0.93 eV off (root mean square). Half of the valence offsets were within 0.38 eV, but 19 missed by over 1 eV, and the worst by 3.9 eV. Sorted afterwards, those with a face that is said to be made neutral by a partly filled plane, or with a warning of a field, did no better than predicting no change, and those with a gap of over 6 eV were about 1.2 eV off. The work and the dipole are unchecked. About a fifth of the library was added after this comparison: most of its magnets, ordered alloys and semimetals, every crystal of over 24 atoms, and those with Pr, Nd or a noble gas.", "properties": {"valence offset": {"bar": "missed, with a mean error in a change of 0.92 eV, against a bar of 0.35 and 1.76 for predicting no change", "least_change_taken_as_resolved": "0.95 eV"}, "conduction offset": {"bar": "missed, with a mean error in a change of 0.70 eV, against a bar of 0.35 and 1.42 for predicting no change", "least_change_taken_as_resolved": "0.95 eV"}}}, "known_limit": "Our DFT code often warns that a k-mesh, which is shifted off Γ, lacks the crystal's symmetry. For 107 bulk crystals with that warning, the HSE06 gaps were within 0.1 eV of VASP's. Its effect on the slabs is untested.", "warnings": ["Only those faces of Si₃N₄ that have small cells were tried, so it may have one of lower energy.", "Nothing tests how far the two crystals would react in time, or whether this interface could be grown. Other faces, endings or oxygen contents can give very different values."], "caution": "Some of these results are doubtful; see the notes after them.", "substrate": {"formula": "Mg2Si", "space_group": "Fm-3m", "lattice_lengths_A": [6.322, 6.322, 6.322], "face": "(110)", "cells_in_the_ending": 1, "outer_planes_before_relaxing": "Mg₂Si, Mg₂Si at 2.2 Å", "on_the_relaxed_bare_face": "each element's outermost atom lies at a depth of 0.0 Å for Si and 0.1 Å for Mg", "hse06_gap_eV": 0.54, "r2scan_rvv10_gap_without_spin_orbit_coupling_eV": 0.4, "spin_orbit_coupling_included": false, "bare_ionisation_energy_eV": 4.23, "bare_electron_affinity_eV": 3.69}, "film": {"formula": "Si3N4", "space_group": "P31c", "lattice_lengths_A": [7.744, 7.744, 5.614], "face": "(10-10)", "cells_in_the_ending": 1, "outer_planes_before_relaxing": "Si, SiN at 0.7 Å, N₄ at 1.2 Å, Si at 1.7 Å (the cut goes through a plane of Si₂, and leaves it partly filled, with Si)", "on_the_relaxed_bare_face": "each element's outermost atom lies at a depth of 0.0 Å for Si and 0.2 Å for N", "note": "The lattice lengths are the unstrained crystal's, and the bare levels the strained film's.", "hse06_gap_eV": 6.14, "r2scan_rvv10_gap_without_spin_orbit_coupling_eV": 5.31, "spin_orbit_coupling_included": false, "bare_ionisation_energy_eV": 6.52, "bare_electron_affinity_eV": 0.38}, "fit": "2 cells of Si₃N₄(10-10) on 3 of Mg₂Si(110), with [1-210] along [1-1-2], in 84.8 Å² and 258 atoms; the film is strained by +0.0% and −2.5% in the plane and +0.8% along its normal", "values": {"valence_offset_eV": -2.15, "conduction_offset_eV": 3.46, "work_of_separation_J_per_m2": 2.12, "shortest_distance_across_A": 1.95, "interface_dipole_eV": 0.15, "alignment": "straddling (type I), with the lower conduction edge in Mg₂Si and the higher valence edge in Mg₂Si"}, "standard_errors": {}, "definitions": {"valence_offset_eV": "The film's valence edge less the substrate's.", "conduction_offset_eV": "The film's conduction edge less the substrate's.", "work_of_separation_J_per_m2": "The energy to part the interface into two relaxed slabs, with the film still strained.", "shortest_distance_across_A": "The shortest distance between an atom of the substrate and one of the film.", "interface_dipole_eV": "How far joining raises the film's levels against the substrate's, from where a common vacuum level puts them."}, "search": ["the learned potential PET-MAD, with D3's dispersion, relaxed 32 placings of 2 pairs of endings, and has a work of separation of 2.19 J/m² for this one", "Mg₂Si ends, before relaxing and in one cell of its face, in Mg₂Si, Mg₂Si at 2.2 Å", "Si₃N₄ ends, before relaxing and in one cell of its face, in Si, SiN at 0.7 Å, N₄ at 1.2 Å, Si at 1.7 Å (the cut goes through a plane of Si₂, and leaves it partly filled, with Si)"], "other_endings": ["in the same DFT with Si₃N₄ ending in N₂, Si₂N at 0.5 Å, Si at 1.1 Å, Si at 1.7 Å (the cut goes through a plane of N₄, and leaves it partly filled, with N₂), which ranks 0.15 J/m² behind: valence offset −1.87 eV, conduction offset +3.73 eV, dipole +2.28 eV and work of separation 1.99 J/m², with a bare ionisation energy of 8.38 eV for Si₃N₄ and N–Si nearest across (its joined cell's furthest atom, of Si, moved 1.15 Å; less sure, for a rearranged bare slab)"], "bonding": "shortest distance across 1.95 Å (N–Mg, the film's atom first); contacts within 1.17 times their covalent radii and 0.7 Å of both atoms' shortest: N–Mg 8.3 per nm² at 1.95–2.45 Å, Si–Si 3.5 per nm² at 2.28–2.47 Å, Si–Mg 3.5 per nm² at 2.83–2.91 Å", "structure": {"cell_A": [[4.47, 6.322, 0.0], [-8.94, 6.322, 0.0], [0.0, 0.0, 56.0]], "symbols": "Mg Mg Si Mg Mg Si Mg Mg Si Mg Mg Si Mg Mg Si Mg Mg Si Mg Mg Si Mg Mg Si Mg Mg Si Mg Mg Si Mg Mg Si Mg Mg Si Mg Mg Si Mg Mg Si Mg Mg Si Mg Mg Si Mg Mg Si Mg Mg Si Mg Mg Si Mg Mg Si Mg Mg Si Mg Mg Si Mg Mg Si Mg Mg Si Mg Mg Si Mg Mg Si Mg Mg Si Mg Mg Si Mg Mg Si Mg Mg Si Si Si N N N N N Si Si Si Si N N N N N N Si Si Si Si N N N N N Si Si Si Si N N N N N Si Si Si Si N N N N N N Si Si Si Si N N N N N Si Si Si Si N N N N N Si Si Si Si N N N N N N Si Si Si Si N N N N N Si Si Si Si N N N N N Si Si Si Si N N N N N N Si Si Si Si N N N N N Si Si Si Si N N N N N Si Si Si Si N N N N N N Si Si Si Si N N N N N Si Si Si Si N N N N N Si Si Si Si N N N N N N Si Si Si Si N N N N N Si Si", "substrate_atoms": 90, "positions_from_the_learned_potential_A": [[-4.47, 10.93, 7.35], [-4.47, 8.03, 7.35], [-2.24, 9.48, 7.23], [-2.23, 7.93, 9.47], [-2.23, 11.04, 9.47], [-4.47, 6.32, 9.45], [-4.47, 11.06, 11.72], [-4.47, 7.9, 11.72], [-2.24, 9.48, 11.72], [-2.24, 7.9, 13.96], [-6.71, 4.74, 13.96], [-4.47, 6.32, 13.96], [-4.47, 11.06, 16.19], [-4.47, 7.9, 16.19], [-2.24, 9.48, 16.19], [-2.24, 7.9, 18.43], [-2.24, 11.06, 18.43], [-4.47, 6.32, 18.43], [-4.47, 11.06, 20.66], [-4.47, 7.9, 20.66], [-2.24, 9.48, 20.66], [-2.23, 7.93, 22.91], [-6.65, 4.74, 22.98], [-4.44, 6.33, 22.9], [-4.58, 10.99, 25.0], [-4.51, 8.02, 25.04], [-2.17, 9.56, 25.3], [-2.17, 7.45, 27.42], [-6.76, 5.4, 26.96], [-4.73, 6.99, 27.36], [-0.0, 4.61, 7.35], [-0.0, 1.7, 7.35], [2.23, 3.16, 7.23], [-6.7, 7.93, 9.47], [2.24, 4.72, 9.47], [-8.94, 6.32, 9.45], [0.0, 4.74, 11.72], [-0.0, 1.58, 11.72], [2.24, 3.16, 11.72], [-6.71, 7.9, 13.96], [2.24, 4.74, 13.96], [0.0, 0.0, 13.96], [-0.0, 4.74, 16.19], [-0.0, 1.58, 16.19], [2.24, 3.16, 16.19], [-6.71, 7.9, 18.43], [2.24, 4.74, 18.43], [0.0, 0.0, 18.43], [0.0, 4.74, 20.66], [-0.0, 1.58, 20.66], [2.24, 3.16, 20.66], [-6.72, 7.87, 22.86], [2.18, 4.74, 22.87], [-4.47, 12.62, 22.86], [-0.06, 4.66, 25.05], [0.05, 1.55, 25.12], [2.18, 3.12, 25.0], [0.66, 1.36, 29.02], [2.1, 4.44, 27.25], [4.2, 6.06, 27.24], [-4.47, 4.61, 7.35], [-0.0, 8.03, 7.35], [-2.24, 3.16, 7.23], [-2.23, 1.61, 9.47], [-2.23, 4.72, 9.47], [0.0, 6.32, 9.45], [-4.47, 4.74, 11.72], [0.0, 7.9, 11.72], [-2.24, 3.16, 11.72], [2.24, 7.9, 13.96], [-2.24, 4.74, 13.96], [-0.0, 6.32, 13.96], [-4.47, 4.74, 16.19], [0.0, 7.9, 16.19], [-2.24, 3.16, 16.19], [-2.24, 1.58, 18.43], [-2.24, 4.74, 18.43], [-0.0, 6.32, 18.43], [-4.47, 4.74, 20.66], [0.0, 7.9, 20.66], [-2.24, 3.16, 20.66], [2.23, 7.88, 22.91], [-2.25, 4.71, 22.88], [-0.04, 6.33, 22.86], [-4.26, 4.85, 25.27], [-0.01, 7.97, 25.05], [-2.23, 3.11, 25.11], [2.16, 7.77, 27.13], [-4.26, 5.1, 29.07], [0.07, 6.2, 27.14], [-1.66, 7.01, 48.77], [-3.06, 9.99, 48.09], [-4.61, 9.5, 48.6], [-2.14, 8.48, 48.25], [-7.05, 5.16, 48.44], [-6.94, 8.78, 48.24], [-4.98, 6.71, 47.88], [-5.39, 8.26, 47.61], [-3.7, 5.95, 47.09], [-2.07, 8.34, 46.44], [-6.14, 5.59, 47.13], [-4.71, 4.75, 46.41], [-2.85, 9.81, 46.28], [-5.23, 8.63, 45.93], [-2.96, 6.99, 45.92], [-4.96, 11.44, 45.91], [-6.93, 6.45, 45.78], [-4.17, 3.44, 45.46], [-4.28, 9.95, 45.39], [-5.97, 7.53, 44.85], [-3.13, 6.77, 44.24], [-7.01, 8.4, 43.81], [-4.79, 6.83, 43.83], [-4.54, 3.43, 43.74], [-4.28, 10.06, 43.67], [-2.36, 8.04, 43.36], [-0.68, 8.28, 43.08], [-3.48, 4.33, 42.71], [-3.48, 9.07, 42.52], [-5.16, 6.7, 42.15], [-6.84, 6.46, 41.87], [-4.28, 5.32, 41.56], [-4.53, 8.17, 41.49], [-4.76, 11.58, 41.39], [-2.54, 9.97, 41.37], [-3.1, 11.52, 40.94], [-1.46, 9.11, 40.35], [-4.23, 5.19, 39.83], [-4.14, 8.14, 39.8], [-2.44, 7.94, 39.55], [-4.88, 6.68, 39.26], [-7.4, 5.44, 39.24], [-5.16, 3.86, 39.23], [-7.12, 8.26, 39.2], [-4.68, 9.52, 38.92], [-1.91, 6.56, 38.66], [-6.46, 6.77, 38.64], [-3.69, 10.69, 38.12], [-0.87, 9.95, 37.53], [-4.78, 11.55, 37.1], [-2.53, 10.0, 37.07], [-2.3, 6.59, 36.98], [-6.51, 6.9, 36.91], [-4.6, 4.88, 36.6], [-2.92, 5.12, 36.32], [-1.24, 7.49, 35.95], [-5.71, 5.91, 35.76], [-2.92, 9.86, 35.39], [-4.6, 9.62, 35.11], [-1.99, 8.52, 34.79], [-6.74, 5.0, 34.71], [-7.0, 8.42, 34.63], [-4.78, 6.83, 34.64], [-5.34, 8.37, 34.19], [-3.7, 5.97, 33.64], [-1.98, 8.41, 33.08], [-6.37, 4.98, 33.01], [-4.65, 4.84, 32.72], [-2.67, 9.85, 32.46], [-5.19, 8.6, 32.49], [-2.91, 7.07, 32.58], [-4.88, 11.39, 32.52], [-6.93, 6.34, 32.13], [-3.9, 3.81, 31.53], [-4.28, 9.93, 31.88], [-6.01, 7.56, 31.35], [-3.13, 6.71, 30.94], [-7.01, 8.42, 30.31], [-4.71, 7.01, 30.36], [-4.72, 3.47, 30.04], [-4.4, 9.95, 30.08], [-2.43, 7.87, 29.8], [-0.85, 8.29, 30.34], [-4.14, 8.37, 29.34], [-6.13, 10.17, 48.77], [1.41, 6.83, 48.09], [-0.14, 6.33, 48.6], [2.33, 5.32, 48.25], [-2.58, 2.0, 48.44], [-2.47, 5.62, 48.24], [-0.51, 3.54, 47.88], [-0.92, 5.09, 47.61], [0.77, 2.79, 47.09], [2.4, 5.18, 46.44], [-1.67, 2.43, 47.13], [-0.24, 1.59, 46.41], [1.62, 6.65, 46.28], [-0.76, 5.47, 45.93], [1.51, 3.83, 45.92], [-0.49, 8.28, 45.91], [-2.46, 3.29, 45.78], [-8.64, 6.6, 45.46], [0.19, 6.79, 45.39], [-1.49, 4.37, 44.85], [1.34, 3.61, 44.24], [-2.54, 5.24, 43.81], [-0.32, 3.66, 43.83], [-0.07, 0.27, 43.74], [0.19, 6.9, 43.67], [2.11, 4.88, 43.36], [-5.15, 11.44, 43.08], [-7.95, 7.49, 42.71], [0.99, 5.91, 42.52], [-0.69, 3.54, 42.15], [-2.37, 3.3, 41.87], [0.19, 2.16, 41.56], [-0.06, 5.01, 41.49], [-0.29, 8.42, 41.39], [1.93, 6.81, 41.37], [1.37, 8.36, 40.94], [3.01, 5.95, 40.35], [0.24, 2.03, 39.83], [0.33, 4.98, 39.8], [2.03, 4.78, 39.55], [-0.41, 3.51, 39.26], [-2.93, 2.28, 39.24], [-0.69, 0.7, 39.23], [-2.65, 5.1, 39.2], [-0.21, 6.36, 38.92], [-6.38, 9.72, 38.66], [-1.99, 3.61, 38.64], [0.78, 7.53, 38.12], [3.6, 6.79, 37.53], [-0.31, 8.39, 37.1], [1.94, 6.84, 37.07], [2.17, 3.43, 36.98], [-2.04, 3.74, 36.91], [-0.13, 1.72, 36.6], [-7.39, 8.28, 36.32], [-5.71, 10.65, 35.95], [-1.24, 2.75, 35.76], [1.55, 6.7, 35.39], [-0.13, 6.46, 35.11], [2.41, 5.32, 34.81], [-2.31, 1.86, 34.72], [-2.54, 5.24, 34.64], [-0.3, 3.64, 34.61], [-0.88, 5.19, 34.21], [0.78, 2.79, 33.57], [2.47, 5.17, 33.1], [-1.9, 1.82, 33.04], [-0.2, 1.61, 32.78], [1.81, 6.67, 32.56], [-0.71, 5.42, 32.52], [1.53, 3.88, 32.44], [-0.52, 8.29, 32.17], [-2.38, 3.14, 32.05], [-8.65, 6.53, 31.89], [0.24, 6.73, 31.98], [-1.41, 4.37, 31.31], [1.39, 3.61, 30.72], [-2.79, 5.11, 30.6], [-0.21, 4.04, 30.14], [-0.24, 0.18, 30.3], [0.11, 6.85, 30.27], [2.06, 4.77, 29.54], [-5.16, 11.45, 29.48], [0.44, 5.5, 29.28]], "relaxed_positions_A": [[-4.47, 10.93, 7.35], [-4.47, 8.03, 7.35], [-2.24, 9.48, 7.23], [-2.23, 7.93, 9.47], [-2.23, 11.04, 9.47], [-4.47, 6.32, 9.45], [-4.47, 11.06, 11.72], [-4.47, 7.9, 11.72], [-2.24, 9.48, 11.72], [-2.24, 7.9, 13.96], [-6.71, 4.74, 13.96], [-4.47, 6.32, 13.96], [-4.47, 11.06, 16.19], [-4.47, 7.9, 16.19], [-2.24, 9.48, 16.19], [-2.24, 7.9, 18.43], [-2.24, 11.06, 18.43], [-4.47, 6.32, 18.43], [-4.47, 11.06, 20.66], [-4.47, 7.9, 20.66], [-2.24, 9.48, 20.66], [-2.21, 7.92, 22.89], [-6.66, 4.74, 22.97], [-4.43, 6.33, 22.92], [-4.57, 10.98, 25.02], [-4.51, 8.02, 25.03], [-2.15, 9.58, 25.33], [-2.17, 7.51, 27.41], [-6.74, 5.4, 27.01], [-4.71, 7.0, 27.37], [-0.0, 4.61, 7.35], [-0.0, 1.7, 7.35], [2.23, 3.16, 7.23], [-6.7, 7.93, 9.47], [2.24, 4.72, 9.47], [-8.94, 6.32, 9.45], [0.0, 4.74, 11.72], [0.0, 1.58, 11.72], [2.24, 3.16, 11.72], [-6.71, 7.9, 13.96], [2.24, 4.74, 13.96], [0.0, 0.0, 13.96], [0.0, 4.74, 16.19], [0.0, 1.58, 16.19], [2.24, 3.16, 16.19], [-6.71, 7.9, 18.43], [2.24, 4.74, 18.43], [0.0, 0.0, 18.43], [0.0, 4.74, 20.66], [0.0, 1.58, 20.66], [2.24, 3.16, 20.66], [-6.72, 7.88, 22.86], [2.19, 4.75, 22.87], [-4.47, 12.61, 22.88], [-0.05, 4.64, 25.03], [0.03, 1.54, 25.14], [2.17, 3.11, 25.02], [0.61, 1.41, 29.06], [2.1, 4.47, 27.24], [4.21, 6.06, 27.27], [-4.47, 4.61, 7.35], [-0.0, 8.03, 7.35], [-2.24, 3.16, 7.23], [-2.23, 1.61, 9.47], [-2.23, 4.72, 9.47], [0.0, 6.32, 9.45], [-4.47, 4.74, 11.72], [0.0, 7.9, 11.72], [-2.24, 3.16, 11.72], [2.24, 7.9, 13.96], [-2.24, 4.74, 13.96], [0.0, 6.32, 13.96], [-4.47, 4.74, 16.19], [0.0, 7.9, 16.19], [-2.24, 3.16, 16.19], [-2.24, 1.58, 18.43], [-2.24, 4.74, 18.43], [0.0, 6.32, 18.43], [-4.47, 4.74, 20.66], [0.0, 7.9, 20.66], [-2.24, 3.16, 20.66], [2.23, 7.88, 22.9], [-2.24, 4.71, 22.88], [-0.04, 6.33, 22.87], [-4.26, 4.82, 25.23], [0.0, 7.95, 25.06], [-2.23, 3.1, 25.13], [2.14, 7.75, 27.18], [-4.2, 5.08, 29.05], [0.02, 6.16, 27.15], [-1.66, 7.01, 48.81], [-3.06, 9.99, 48.13], [-4.61, 9.5, 48.63], [-2.14, 8.48, 48.29], [-7.05, 5.16, 48.48], [-6.94, 8.78, 48.28], [-4.98, 6.71, 47.92], [-5.39, 8.26, 47.65], [-3.7, 5.95, 47.13], [-2.07, 8.34, 46.48], [-6.14, 5.59, 47.17], [-4.71, 4.75, 46.45], [-2.85, 9.81, 46.32], [-5.23, 8.63, 45.97], [-2.96, 6.99, 45.96], [-4.96, 11.44, 45.95], [-6.93, 6.45, 45.82], [-4.17, 3.44, 45.5], [-4.28, 9.95, 45.42], [-5.96, 7.53, 44.89], [-3.13, 6.77, 44.28], [-7.01, 8.4, 43.85], [-4.79, 6.83, 43.86], [-4.54, 3.43, 43.77], [-4.28, 10.06, 43.71], [-2.36, 8.04, 43.39], [-0.68, 8.28, 43.12], [-3.48, 4.33, 42.75], [-3.48, 9.07, 42.55], [-5.15, 6.7, 42.19], [-6.83, 6.46, 41.91], [-4.28, 5.32, 41.59], [-4.53, 8.17, 41.52], [-4.76, 11.58, 41.43], [-2.54, 9.97, 41.41], [-3.1, 11.52, 40.98], [-1.45, 9.11, 40.39], [-4.22, 5.19, 39.87], [-4.14, 8.14, 39.84], [-2.44, 7.94, 39.58], [-4.88, 6.68, 39.3], [-7.4, 5.44, 39.27], [-5.16, 3.86, 39.27], [-7.12, 8.26, 39.24], [-4.67, 9.52, 38.96], [-1.91, 6.56, 38.7], [-6.46, 6.77, 38.67], [-3.69, 10.69, 38.15], [-0.87, 9.95, 37.56], [-4.78, 11.55, 37.14], [-2.53, 10.0, 37.11], [-2.3, 6.59, 37.01], [-6.51, 6.9, 36.95], [-4.6, 4.88, 36.63], [-2.92, 5.12, 36.36], [-1.24, 7.49, 35.99], [-5.71, 5.91, 35.79], [-2.92, 9.86, 35.43], [-4.6, 9.62, 35.15], [-1.99, 8.52, 34.82], [-6.73, 4.99, 34.74], [-7.0, 8.43, 34.67], [-4.78, 6.82, 34.67], [-5.35, 8.37, 34.22], [-3.7, 5.96, 33.66], [-1.99, 8.41, 33.1], [-6.37, 4.98, 33.04], [-4.65, 4.84, 32.74], [-2.67, 9.85, 32.49], [-5.2, 8.6, 32.52], [-2.91, 7.06, 32.61], [-4.88, 11.39, 32.54], [-6.93, 6.34, 32.16], [-3.9, 3.82, 31.54], [-4.28, 9.93, 31.9], [-6.01, 7.56, 31.37], [-3.13, 6.72, 30.96], [-7.02, 8.42, 30.35], [-4.72, 7.02, 30.38], [-4.71, 3.46, 30.05], [-4.41, 9.95, 30.1], [-2.44, 7.88, 29.82], [-0.85, 8.29, 30.36], [-4.15, 8.37, 29.35], [-6.13, 10.17, 48.81], [1.41, 6.83, 48.13], [-0.14, 6.33, 48.63], [2.33, 5.32, 48.29], [-2.58, 2.0, 48.48], [-2.47, 5.62, 48.28], [-0.51, 3.54, 47.92], [-0.92, 5.09, 47.65], [0.77, 2.79, 47.13], [2.4, 5.18, 46.48], [-1.67, 2.43, 47.17], [-0.24, 1.59, 46.45], [1.62, 6.65, 46.32], [-0.76, 5.47, 45.97], [1.51, 3.83, 45.96], [-0.49, 8.28, 45.95], [-2.46, 3.29, 45.82], [-8.64, 6.6, 45.5], [0.19, 6.79, 45.42], [-1.49, 4.37, 44.89], [1.34, 3.61, 44.28], [-2.54, 5.24, 43.85], [-0.32, 3.66, 43.86], [-0.07, 0.27, 43.77], [0.19, 6.9, 43.71], [2.11, 4.88, 43.39], [-5.15, 11.44, 43.12], [-7.95, 7.49, 42.75], [0.99, 5.91, 42.55], [-0.68, 3.54, 42.19], [-2.36, 3.3, 41.91], [0.19, 2.16, 41.59], [-0.06, 5.01, 41.52], [-0.29, 8.42, 41.43], [1.93, 6.81, 41.41], [1.37, 8.36, 40.98], [3.02, 5.95, 40.39], [0.25, 2.03, 39.87], [0.33, 4.98, 39.84], [2.03, 4.78, 39.58], [-0.41, 3.51, 39.3], [-2.93, 2.28, 39.27], [-0.69, 0.7, 39.27], [-2.65, 5.1, 39.24], [-0.2, 6.36, 38.96], [-6.38, 9.72, 38.7], [-1.99, 3.61, 38.67], [0.78, 7.53, 38.15], [3.6, 6.79, 37.56], [-0.31, 8.39, 37.14], [1.94, 6.84, 37.11], [2.17, 3.43, 37.01], [-2.04, 3.74, 36.95], [-0.13, 1.72, 36.63], [-7.39, 8.28, 36.36], [-5.71, 10.65, 35.99], [-1.24, 2.75, 35.79], [1.55, 6.7, 35.43], [-0.13, 6.46, 35.15], [2.41, 5.32, 34.85], [-2.3, 1.85, 34.76], [-2.54, 5.24, 34.68], [-0.3, 3.64, 34.65], [-0.88, 5.19, 34.24], [0.78, 2.79, 33.61], [2.48, 5.18, 33.13], [-1.9, 1.83, 33.07], [-0.2, 1.61, 32.81], [1.81, 6.67, 32.6], [-0.71, 5.42, 32.56], [1.53, 3.88, 32.48], [-0.52, 8.29, 32.19], [-2.38, 3.14, 32.08], [-8.65, 6.54, 31.91], [0.24, 6.73, 32.01], [-1.41, 4.37, 31.34], [1.4, 3.62, 30.74], [-2.79, 5.11, 30.63], [-0.2, 4.04, 30.17], [-0.25, 0.19, 30.33], [0.09, 6.83, 30.29], [2.06, 4.78, 29.57], [-5.16, 11.47, 29.49], [0.44, 5.5, 29.29]], "largest_force_eV_per_A": 0.039}, "notes_on_the_results": {"warnings": ["Alone, the slab of Si₃N₄ has states deep in its gap, as a face that isn't fully reconstructed does. Its bare levels, the dipole and the work may therefore be far from a real surface's, and so may the line-up where the crystals hardly bond.", "The joined cell has rearranged, moving an atom of Mg in Mg₂Si by 2.6 Å, and another search could end elsewhere.", "The crystals have begun to react or mix, and the values include that. These atoms have lost at least half of their shortest bonds to their own crystal, and are bonded to the other: 2 Mg of Mg₂Si (from Si to N)."]}, "run_times": ["structure search with the learned potential PET-MAD and D3 (258 atoms): 1,326 s on 16 vCPUs (AMD EPYC).", "r²SCAN+rVV10 potentials and edges of a bulk crystal in our DFT code, 2 runs (3 to 28 atoms): 5 to 8 s each on 16 vCPUs (AMD EPYC).", "HSE06 band edges of a bulk crystal in our DFT code, 2 runs (3 to 28 atoms): 7 to 12 s each on 16 vCPUs (AMD EPYC).", "r²SCAN+rVV10 relaxation of a slab in our DFT code, 5 runs (90 to 258 atoms): 112 to 1,062 s each on 16 vCPUs (Intel Xeon).", "r²SCAN+rVV10 single point of a slab in our DFT code, 5 runs (90 to 258 atoms): 41 to 467 s each on 16 vCPUs (AMD EPYC)."]}